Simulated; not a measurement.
{"formula": "PtIn7GeO8", "space_group": "F-43m", "property": "lattice thermal conductivity", "of": {"temperature_K": 300}, "method": {"name": "harmonic phonons by finite displacements in r²SCAN", "program": "Our DFT code for the forces and phonopy 4.13 for the interpolation, with our own scripts for the force constants and sums", "known_error": "In our tests of r²SCAN, 11 of 136 crystals with a measured structure had an imaginary mode, and in 7 crystals whose lowest mode was at 20i to 73i cm⁻¹, VASP's lay within 9 cm⁻¹ of it."}, "notes": ["The electrons are smeared by 0.15 eV, which weakens any anomaly that comes from the Fermi surface.", "In a metal an imaginary mode can depend on the functional: in our test on a compound without moments, one of about 70i cm⁻¹ in r²SCAN was a real 75 in PBEsol.", "The k-points can move a metal's low modes far: in our tests a denser mesh raised one by half in one metal, and made a large imaginary one real in another.", "The values leave out spin–orbit coupling."], "caution": "Some of these results are doubtful; see the notes after them.", "values": {"conductivity_W_per_m_K": null}, "structure": {"cell": {"a": 10.215}, "sites": [["Pt", "4a", 0, 0, 0], ["In", "4c", 0.25, 0.25, 0.25], ["In", "24f", 0.2543, 0, 0], ["Ge", "4d", 0.75, 0.75, 0.75], ["O", "16e", 0.3772, 0.3772, 0.3772], ["O", "16e", 0.65, 0.65, 0.65]], "relaxed_in": "r²SCAN", "starting_structure": "a guess, made by putting other elements into another crystal's structure, and relaxing or resizing it with learned potentials"}, "ground_state": {"method": "r²SCAN", "program": "our DFT code", "energy_above_hull_meV_per_atom": 27, "magnetic_order": "none"}, "notes_on_the_results": {"notes": ["No conductivity was calculated, since the Boltzmann equation needs every phonon to be real.", "The imaginary modes weren't calculated again with more k-points, although too few can make one where the bands are steep.", "There are imaginary modes at 2 of the 3 wavevectors that were calculated. The lowest calculated mode is 328i cm⁻¹ at X. It has 97% of its kinetic energy on O. O moves furthest. So the crystal, as calculated, would distort at 0 K.", "The remaining notes are on the crystal's structure and ground state.", "The ground state's Fermi level lies about 1.4 eV above a gap of about 0.7 eV, with 1 electron between them for every 17 atoms."]}, "run_times": {"this_property": ["Our DFT code, r²SCAN single point (17 atoms, 6×6×6 k-mesh): 25 s on 4 vCPUs (AMD EPYC).", "Our DFT code, r²SCAN single point, 29 runs: from 25 s (17 atoms, 6×6×6 k-mesh) to 66 s (34 atoms, 108 k-points) on 16 vCPUs, summing to 24 min.", "phonopy, phonon spectrum and thermal properties from given force constants (17 atoms): 2 s on 4 vCPUs (AMD EPYC).", "phonopy, phonon density of states from given force constants (17 atoms): 2 s on 4 vCPUs (AMD EPYC).", "Together these used 6.4 vCPU-hours."]}}